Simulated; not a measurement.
{"formula": "Hf2Ga5", "space_group": "P4/mbm", "property": "Bader charges", "method": {"name": "r²SCAN, with Bader's analysis of the density", "program": "our DFT code", "known_error": "In our tests on over 100 crystals, our DFT code's and VASP's mean charges of an element differed by 0.01 e in the median, and by about 0.3 e at most, in perchlorates, where our DFT code's match a calculation with all the electrons."}, "notes": ["A Bader charge is not an oxidation state: in a salt it's usually smaller, and in an alloy it also counts how the atoms share the space.", "Our own script averages the atoms' charges, and gives any maximum of the density on a bond between two like atoms of a non-metal or metalloid to those atoms.", "Electrons between the atoms, as in an electride, count as an atom's unless the density has a maximum there.", "The values leave out spin–orbit coupling."], "values": {"mean_charges_e": {"Hf": 1.17, "Ga": -0.47}, "mean_basin_volumes_Å3": {"Hf": 15.1, "Ga": 19.6}}, "structure": {"cell": {"a": 9.328, "c": 2.946}, "sites": [["Hf", "4g", 0.1823, 0.6823, 0], ["Ga", "2c", 0, 0.5, 0.5], ["Ga", "8j", 0.0574, 0.2046, 0.5]], "relaxed_in": "r²SCAN", "starting_structure": "a guess, made by putting other elements into another crystal's structure, and relaxing or resizing it with learned potentials"}, "ground_state": {"method": "r²SCAN", "program": "our DFT code", "energy_above_hull_meV_per_atom": 113, "magnetic_order": "none"}, "run_times": {"this_property": ["Our DFT code, r²SCAN single point with Bader charges (14 atoms, 352 k-points, spin-polarised): 28 s on 16 vCPUs (AMD EPYC)."]}}